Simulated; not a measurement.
{"series": "Ti clusters on bare AlN(10-10)", "what_changes": "the number of atoms", "about": "These values are gathered from the members' own records, and the series may have further members that aren't given here. A pair of members is compared in the methods that have both. The methods disagree on it if two put it in opposite orders, each by more than any stated margin, and it's otherwise too close to tell if one is within that margin. Signs are counted likewise. A percentage is null where the mean size is within the margin. Agreement between methods doesn't show that they're right.", "quantities": [{"quantity": "energy per atom over the bulk metal, in eV", "methods_and_checks": ["Slab DFT in our DFT code, on the lowest flat and heaped clusters that a search with learned potentials and DFT found. Each semilocal method relaxed those, and any hybrid's or VASP's values are single points. A positive binding is a gain. One that breaks or much stretches a bond of the slab counts as reacted, and is used only where no other was found, or where most clusters react. A cluster is heaped if an atom sits on top of others, or stands over 1.2 Å above one and clearly further from the slab, so an upright one counts. Any other is called flat, and can be tilted, puckered or even three-dimensional. Either may be a saddle. This method missed our own marks against measurements. In r²SCAN+rVV10, dimers' binding on metals had a median error of 47% (0.09 eV; always guessing the measured median gives 34%), too strong in 6 of 14, with the right sign in 10 of 11 changes over 0.1 eV. Lone atoms' binding, nearly all on metals, had a median error of 26% (0.53 eV; always guessing the measured median gives 15%), too strong in 21 of 26, with the right sign in 48 of 62 changes over 0.1 eV. Whether the flat cluster of six is the lower gave the observed wetting in 50 of 59 pairs, and wrongly said 'wets' in 9 and 'does not wet' in 0, while guessing that metals alone are wetted gets 50. No nitride, silica or passivated face was among these. The search can miss a form's lowest cluster, and the slab, its mesh or a sheet's cell can be too small. A search of twice the effort from another seed, on 25 random pairs whose surface mostly stays intact, ended over 0.1 eV lower for 8 of 129 structures and as much higher for 1 (by at most 1.2 eV, or 11% of that one's binding against free atoms). It found 6 forms that the first hadn't, and missed 3. With a denser mesh (and a metal one layer thicker) or a wider sheet, the binding per atom of 12 clusters of four against free atoms moved by at most 0.09 eV (2%). Heaped less flat moved by at most 0.11 eV (10% of its mean size), but for one case whose new search missed the lowest heap, by 2.0 eV."], "members": [{"member": "3 atoms", "note": "Its flat form's atoms differ in height by 1.2 Å, so that form isn't a level layer. Its own record lists doubts.", "r²SCAN+rVV10": 0.93, "PBEsol": 0.99, "rev-vdW-DF2": 0.91}, {"member": "4 atoms", "note": "Its flat form's atoms differ in height by 1.0 Å, so that form isn't a level layer. Its own record lists doubts.", "r²SCAN+rVV10": 0.83, "PBEsol": 0.9, "rev-vdW-DF2": 0.83}], "agreement": {"margin": 0.04, "all methods": {"on_each_member's_sign": {"agree": 2, "disagree": 0}, "on_each_pair's_order": {"agree": 1, "disagree": 0}}, "PBEsol against r²SCAN+rVV10": {"on_each_member's_sign": {"agree": 2, "disagree": 0}, "on_each_pair's_order": {"agree": 1, "disagree": 0}, "mean_difference": 0.065, "mean_absolute_difference_as_percent_of_the_mean_size": 7.4, "mean_absolute_difference_in_changes_between_members_as_percent_of_their_mean_size": 10.0}, "rev-vdW-DF2 against r²SCAN+rVV10": {"on_each_member's_sign": {"agree": 2, "disagree": 0}, "on_each_pair's_order": {"agree": 1, "disagree": 0}, "mean_difference": -0.01, "mean_absolute_difference_as_percent_of_the_mean_size": 1.1, "mean_absolute_difference_in_changes_between_members_as_percent_of_their_mean_size": 20.0}}}]}